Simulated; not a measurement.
{"series": "Wet etching by OH⁻, with 2 further water molecules: MH–H with two M′H₃ groups", "what_changes": "the elements M and M′", "about": "These values are gathered from the members' own records, and the series may have further members that aren't given here. A pair of members is compared in the methods that have both. The methods disagree on it if two put it in opposite orders, each by more than any stated margin, and it's otherwise too close to tell if one is within that margin. Signs are counted likewise. A percentage is null where the mean size is within the margin. Agreement between methods doesn't show that they're right.", "quantities": [{"quantity": "the free-energy barrier at 25 °C, in kJ/mol, as the largest rise from the separate reactants, their complex or an intermediate", "methods_and_checks": ["Each cluster is a free molecule, whose name gives the bond that breaks after a dash, or as atoms 1 and 2 of its SMILES, and one step's rate isn't a film's etch rate. The functionals' values are def2-TZVPD single points by PySCF 2.15.1, in SMD water unless another continuum is named, on B3LYP-D4's structures, which a learned potential proposed, and with B3LYP-D4's vibrations. Any CCSD(T) is Psi4 1.11's DLPNO, with MP2's correction to the basis limit and ωB97M-V's solvation. The separate reactants are the cluster alone, and the etchant with its waters, each at 1 mol/L but for water, which is pure. Every method's barrier is along the path whose top is the lowest found by ωB97M-V, though it may start from a minimum beside that path, and every method's highest free energy is on that same path, which needn't be the lowest by the other methods. These calculations missed their check against measurements. ωB97M-V's barriers are 13 kJ/mol (17%) off on average for molecules in water, and order 49 of 53 clearly different pairs rightly, but its differences are about as far off as the measured ones are large. Against films' etch rates it's 27 kJ/mol (30%) off for Si, Ge and their compounds, and 44 (54%) too low for metals' oxides. It orders only 24 of 35 clear pairs of films rightly, and wrongly makes nitride faster than silica in dilute HF, and Ge slower than Si in H₂O₂.", "Water's own path also runs in such a bath, so a barrier above water's doesn't mean that this etchant slows the step."], "members": [{"member": "SiH(SiH₃)₂–H", "note": "Associative. Its record lists a doubt.", "ωB97M-V": 52.6, "PBE0-D3(BJ)": 50.0, "r²SCAN-D4": 47.4, "LC-ωPBE-D3(BJ)": 58.3, "CCSD(T)": 63.3, "ωB97M-V in C-PCM": 44.5}, {"member": "GeH(GeH₃)₂–H", "note": "Associative. Its record lists a doubt.", "ωB97M-V": 111.4, "PBE0-D3(BJ)": 113.7, "r²SCAN-D4": 111.3, "LC-ωPBE-D3(BJ)": 116.7, "ωB97M-V in C-PCM": 111.9}], "agreement": {"margin": 4.0, "all methods": {"on_each_member's_sign": {"agree": 2, "disagree": 0}, "on_each_pair's_order": {"agree": 1, "disagree": 0}}, "PBE0-D3(BJ) against ωB97M-V": {"on_each_member's_sign": {"agree": 2, "disagree": 0}, "on_each_pair's_order": {"agree": 1, "disagree": 0}, "mean_difference": -0.15, "mean_absolute_difference_as_percent_of_the_mean_size": 3.0, "mean_absolute_difference_in_changes_between_members_as_percent_of_their_mean_size": 8.3}, "r²SCAN-D4 against ωB97M-V": {"on_each_member's_sign": {"agree": 2, "disagree": 0}, "on_each_pair's_order": {"agree": 1, "disagree": 0}, "mean_difference": -2.65, "mean_absolute_difference_as_percent_of_the_mean_size": 3.2, "mean_absolute_difference_in_changes_between_members_as_percent_of_their_mean_size": 8.7}, "LC-ωPBE-D3(BJ) against ωB97M-V": {"on_each_member's_sign": {"agree": 2, "disagree": 0}, "on_each_pair's_order": {"agree": 1, "disagree": 0}, "mean_difference": 5.5, "mean_absolute_difference_as_percent_of_the_mean_size": 6.7, "mean_absolute_difference_in_changes_between_members_as_percent_of_their_mean_size": 0.7}, "ωB97M-V in C-PCM against ωB97M-V": {"on_each_member's_sign": {"agree": 2, "disagree": 0}, "on_each_pair's_order": {"agree": 1, "disagree": 0}, "mean_difference": -3.8, "mean_absolute_difference_as_percent_of_the_mean_size": 5.2, "mean_absolute_difference_in_changes_between_members_as_percent_of_their_mean_size": 14.6}}}, {"quantity": "the path's highest free energy above the separate reactants at 25 °C, in kJ/mol", "methods_and_checks": ["Each cluster is a free molecule, whose name gives the bond that breaks after a dash, or as atoms 1 and 2 of its SMILES, and one step's rate isn't a film's etch rate. The functionals' values are def2-TZVPD single points by PySCF 2.15.1, in SMD water unless another continuum is named, on B3LYP-D4's structures, which a learned potential proposed, and with B3LYP-D4's vibrations. Any CCSD(T) is Psi4 1.11's DLPNO, with MP2's correction to the basis limit and ωB97M-V's solvation. The separate reactants are the cluster alone, and the etchant with its waters, each at 1 mol/L but for water, which is pure. Every method's barrier is along the path whose top is the lowest found by ωB97M-V, though it may start from a minimum beside that path, and every method's highest free energy is on that same path, which needn't be the lowest by the other methods. These calculations missed their check against measurements. ωB97M-V's barriers are 13 kJ/mol (17%) off on average for molecules in water, and order 49 of 53 clearly different pairs rightly, but its differences are about as far off as the measured ones are large. Against films' etch rates it's 27 kJ/mol (30%) off for Si, Ge and their compounds, and 44 (54%) too low for metals' oxides. It orders only 24 of 35 clear pairs of films rightly, and wrongly makes nitride faster than silica in dilute HF, and Ge slower than Si in H₂O₂.", "Water's own path also runs in such a bath, so a barrier above water's doesn't mean that this etchant slows the step."], "members": [{"member": "SiH(SiH₃)₂–H", "ωB97M-V": 52.6, "PBE0-D3(BJ)": 50.0, "r²SCAN-D4": 47.4, "LC-ωPBE-D3(BJ)": 58.3, "CCSD(T)": 63.3, "ωB97M-V in C-PCM": 44.5}, {"member": "GeH(GeH₃)₂–H", "ωB97M-V": 111.4, "PBE0-D3(BJ)": 113.7, "r²SCAN-D4": 111.3, "LC-ωPBE-D3(BJ)": 116.7, "ωB97M-V in C-PCM": 111.9}], "agreement": {"margin": 4.0, "all methods": {"on_each_member's_sign": {"agree": 2, "disagree": 0}, "on_each_pair's_order": {"agree": 1, "disagree": 0}}, "PBE0-D3(BJ) against ωB97M-V": {"on_each_member's_sign": {"agree": 2, "disagree": 0}, "on_each_pair's_order": {"agree": 1, "disagree": 0}, "mean_difference": -0.15, "mean_absolute_difference_as_percent_of_the_mean_size": 3.0, "mean_absolute_difference_in_changes_between_members_as_percent_of_their_mean_size": 8.3}, "r²SCAN-D4 against ωB97M-V": {"on_each_member's_sign": {"agree": 2, "disagree": 0}, "on_each_pair's_order": {"agree": 1, "disagree": 0}, "mean_difference": -2.65, "mean_absolute_difference_as_percent_of_the_mean_size": 3.2, "mean_absolute_difference_in_changes_between_members_as_percent_of_their_mean_size": 8.7}, "LC-ωPBE-D3(BJ) against ωB97M-V": {"on_each_member's_sign": {"agree": 2, "disagree": 0}, "on_each_pair's_order": {"agree": 1, "disagree": 0}, "mean_difference": 5.5, "mean_absolute_difference_as_percent_of_the_mean_size": 6.7, "mean_absolute_difference_in_changes_between_members_as_percent_of_their_mean_size": 0.7}, "ωB97M-V in C-PCM against ωB97M-V": {"on_each_member's_sign": {"agree": 2, "disagree": 0}, "on_each_pair's_order": {"agree": 1, "disagree": 0}, "mean_difference": -3.8, "mean_absolute_difference_as_percent_of_the_mean_size": 5.2, "mean_absolute_difference_in_changes_between_members_as_percent_of_their_mean_size": 14.6}}}]}